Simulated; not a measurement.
{"formula": "LiSr6Ru2O12", "space_group": "C2/m", "property": "magnetic ground state among collinear orders", "method": {"name": "r²SCAN", "program": "dft", "known_error": "On oxides and halides that come out as metals without a U in our tests, it told rightly whether a magnet has a net moment or is an antiferromagnet in 25 of 44, and gave moments to 32 of 38 that have no magnetic order. Its competing phases and elements may have used any of our builds. Put on one zero, their energies agreed within 0.13 meV per atom in nine of ten, but about one magnetic run in fifty ended in another state."}, "notes": ["The moments are spins alone, and a site's is that within a sphere whose radius is about 0.4 of its atom's shortest bond. That holds only a third to three quarters of a 4d or 5d ion's spin.", "A label such as O2 counts that element's sites, in the structure's order.", "Without a U, r²SCAN can turn an insulating oxide or halide with moments into a metal.", "r²SCAN can give a metal moments that are too large, or that the real one lacks, and can choose the wrong order."], "caution": "Some of these results are doubtful; see the notes after them.", "values": {"magnetic_order": "antiferromagnetic", "kind_of_order_is_decided_in_this_method": true, "net_moment_μB_per_formula_unit": 0.0, "site_moments_μB": {"Ru": [1.2, -1.2], "O2": [0.09, -0.09], "O3": [0.08, -0.08], "O4": [0.1, -0.1], "O5": [0.13, -0.13]}, "list_of_orders": [{"order": "the ground state's order (spins opposed in all of the Ru–Ru pairs at 3.95 Å, none at 5.32 Å, none at 6.92 Å and half at 6.97 Å)", "energy_meV_per_magnetic_atom": -53}, {"order": "spins opposed in all of the Ru–Ru pairs at 3.95 Å, none at 5.32 Å, all at 6.92 Å and half at 6.97 Å", "energy_meV_per_magnetic_atom": -39}, {"order": "spins opposed in half of the Ru–Ru pairs at 3.95 Å, none at 5.32 Å, all at 6.92 Å and 3/4 at 6.97 Å", "energy_meV_per_magnetic_atom": -30}, {"order": "spins opposed in half of the Ru–Ru pairs at 3.95 Å, none at 5.32 Å, none at 6.92 Å and 1/4 at 6.97 Å", "energy_meV_per_magnetic_atom": -29}, {"order": "parallel spins", "energy_meV_per_magnetic_atom": 0}]}, "structure": {"cell": {"a": 16.307, "b": 5.451, "c": 6.974, "beta": 112.91}, "sites": [["Li", "2a", 0, 0, 0], ["Sr", "4i", 0.1105, 0, 0.7151], ["Sr", "4i", 0.2057, 0, 0.2938], ["Sr", "4i", 0.4512, 0, 0.7083], ["Ru", "4i", 0.336, 0, 0.9992], ["O", "4e", 0.25, 0.25, 0], ["O", "4i", 0.0598, 0, 0.3495], ["O", "4i", 0.2828, 0, 0.6859], ["O", "4i", 0.3864, 0, 0.3095], ["O", "8j", 0.0855, 0.2566, 0.0026]], "relaxed_in": "r²SCAN", "starting_structure": "a guess, made by putting other elements into another crystal's structure, and relaxing or resizing it with learned potentials"}, "ground_state": {"method": "r²SCAN", "program": "dft", "energy_above_hull_meV_per_atom": 18}, "notes_on_the_results": {"notes": ["By their coarse meshes of k-points, the list's energies can be several meV off.", "Spins are opposed in all of the Ru–Ru pairs at 3.92 Å and in none at 5.34 Å. The spins form alternating (010) layers, 2.7 Å apart. The pairs that O bridges at over 140° are Ru–O–Ru at 3.92 Å (180°), all opposed.", "This is the lowest state found from 13 collinear starts. The list's distances and energies, per Ru, are from rougher runs with fewer k-points, on the structure relaxed from parallel spins. With the two compared states relaxed and with the full k-points, this state lies 60 meV per Ru below parallel spins. The list leaves out further states, from −29 up.", "The ground state's Fermi level lies about 0.3 eV below a gap of about 0.8 eV, with 2 holes between them for every 42 atoms.", "The ground state leaves out spin–orbit coupling, which is strong on Ru, and can change or remove the moments, and with them the order and any gap."]}}